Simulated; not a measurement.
{"material": "C2/c Y₂SiO₅(10-1) on P6₃mc CuI(10-10)", "family": "junctions of semiconductors and insulators", "design": {"substrate": "CuI P6_3mc", "film": "Y2SiO5", "fit": 1}, "method": "One abrupt interface between two stoichiometric slabs in vacuum, at 0 K, with the film strained to the substrate. Indices are on the axes of each space group's standard setting. Each crystal was relaxed beforehand in r²SCAN+rVV10 in VASP. The learned potential PET-MAD ranked its faces and endings, and with D3 chose the arrangement, and but for magnetic metals and some other magnets set the film's thinning and inner displacements and each slab's far face, which DFT holds as they are. r²SCAN+rVV10 in our DFT code (PAW, 480 eV, dipole correction) relaxed up to 6 Å on each side of the interface, and the same atoms of each slab alone, for up to three pairs of endings. The values are those of the pair with the highest work of separation less the cost of its two cuts, which is the potential's less what the bare slabs gain in DFT. Band edges are those of the unstrained bulk crystals in HSE06, plus any spin–orbit shift from r²SCAN in VASP, lined up by the atoms' potentials in each slab's middle, and followed to the interface along any field there.", "check_against_measurements": {"summary": "The valence offsets were compared with published measurements on 103 pairs, whatever face was measured, and the conduction offsets on 40, many of them derived from measured gaps. They were 0.91 and 0.93 eV off (root mean square). Half of the valence offsets were within 0.38 eV, but 19 missed by over 1 eV, and the worst by 3.9 eV. Sorted afterwards, those with a face that is said to be made neutral by a partly filled plane, or with a warning of a field, did no better than predicting no change, and those with a gap of over 6 eV were about 1.2 eV off. The work and the dipole are unchecked. About a fifth of the library was added after this comparison: most of its magnets, ordered alloys and semimetals, every crystal of over 24 atoms, and those with Pr, Nd or a noble gas.", "properties": {"valence offset": {"bar": "missed, with a mean error in a change of 0.92 eV, against a bar of 0.35 and 1.76 for predicting no change", "least_change_taken_as_resolved": "0.95 eV"}, "conduction offset": {"bar": "missed, with a mean error in a change of 0.70 eV, against a bar of 0.35 and 1.42 for predicting no change", "least_change_taken_as_resolved": "0.95 eV"}}}, "known_limit": "Our DFT code often warns that a k-mesh, which is shifted off Γ, lacks the crystal's symmetry. For 107 bulk crystals with that warning, the HSE06 gaps were within 0.1 eV of VASP's. Its effect on the slabs is untested.", "warnings": ["Only those faces of Y₂SiO₅ that have small cells were tried, so it may have one of lower energy.", "Nothing tests how far the two crystals would react in time, or whether this interface could be grown. Other faces, endings or oxygen contents can give very different values."], "caution": "Some of these results are doubtful; see the notes after them.", "substrate": {"formula": "CuI", "space_group": "P6_3mc", "lattice_lengths_A": [4.216, 4.216, 6.964], "face": "(10-10)", "cells_in_the_ending": 1, "outer_planes_before_relaxing": "CuI, CuI at 1.2 Å", "on_the_relaxed_bare_face": "each element's outermost atom lies at a depth of 0.0 Å for I and 1.2 Å for Cu", "hse06_gap_eV": 2.59, "r2scan_rvv10_gap_without_spin_orbit_coupling_eV": 1.72, "spin_orbit_coupling_included": true, "bare_ionisation_energy_eV": 5.53, "bare_electron_affinity_eV": 2.93}, "film": {"formula": "Y2SiO5", "space_group": "C2/c", "lattice_lengths_A": [14.412, 6.704, 10.377], "face": "(10-1)", "cells_in_the_ending": 1, "outer_planes_before_relaxing": "O₄, Y₂ at 0.4 Å, Si₂O₂ at 1.0 Å, Y₂O₂ at 1.7 Å", "on_the_relaxed_bare_face": "each element's outermost atom lies at a depth of 0.0 Å for O, 0.6 Å for Y and 0.9 Å for Si", "note": "The lattice lengths are the unstrained crystal's, and the bare levels the strained film's.", "hse06_gap_eV": 6.56, "r2scan_rvv10_gap_without_spin_orbit_coupling_eV": 5.42, "spin_orbit_coupling_included": true, "bare_ionisation_energy_eV": 8.05, "bare_electron_affinity_eV": 1.49}, "fit": "1 cell of Y₂SiO₅(10-1) on 3 of CuI(10-10), with [010] along [0001], in 88.1 Å² and 188 atoms; the film is strained by +3.9% and +1.3% in the plane and −1.4% along its normal", "values": {"valence_offset_eV": -3.23, "conduction_offset_eV": 0.73, "work_of_separation_J_per_m2": 0.49, "shortest_distance_across_A": 1.97, "interface_dipole_eV": -0.71, "alignment": "straddling (type I), with the lower conduction edge in CuI and the higher valence edge in CuI"}, "standard_errors": {}, "definitions": {"valence_offset_eV": "The film's valence edge less the substrate's.", "conduction_offset_eV": "The film's conduction edge less the substrate's.", "work_of_separation_J_per_m2": "The energy to part the interface into two relaxed slabs, with the film still strained.", "shortest_distance_across_A": "The shortest distance between an atom of the substrate and one of the film.", "interface_dipole_eV": "How far joining raises the film's levels against the substrate's, from where a common vacuum level puts them."}, "search": ["the learned potential PET-MAD, with D3's dispersion, relaxed 30 placings of 2 pairs of endings, and has a work of separation of 0.51 J/m² for this one", "CuI ends, before relaxing and in one cell of its face, in CuI, CuI at 1.2 Å", "Y₂SiO₅ ends, before relaxing and in one cell of its face, in O₄, Y₂ at 0.4 Å, Si₂O₂ at 1.0 Å, Y₂O₂ at 1.7 Å"], "other_endings": ["in the same DFT with Y₂SiO₅ ending in O₂, Y₂O₂ at 0.4 Å, Si₂O₂ at 1.2 Å, Y₂O₂ at 1.8 Å, which ranks 0.17 J/m² behind: valence offset −1.93 eV, conduction offset +2.04 eV, dipole −0.37 eV and work of separation 0.43 J/m², with a bare ionisation energy of 7.09 eV for Y₂SiO₅ and O–Cu nearest across (its joined cell's furthest atom, of Cu, moved 1.77 Å; less sure, for a rearranged joined cell and a rearranged bare slab)"], "bonding": "shortest distance across 1.97 Å (O–Cu, the film's atom first); contacts within 1.17 times their covalent radii and 0.7 Å of both atoms' shortest: O–Cu 3.4 per nm² at 1.97–2.01 Å, Y–I 5.7 per nm² at 3.46–3.69 Å", "structure": {"cell_A": [[0.0, 6.964, 0.0], [-12.648, 0.0, 0.0], [0.0, 0.0, 50.4]], "symbols": "Cu I Cu I Cu I Cu I Cu I Cu I Cu I Cu I Cu I Cu I Cu I Cu I Cu I Cu I Cu I Cu I Cu I Cu I Cu I Cu I Cu I Cu I Cu I Cu I Cu I Cu I Cu I Cu I Cu I Cu I O O O O Y Y O O Si Si Y Y O O O O O O O O Y Y Si Si O O Y Y O O O O O O O O Y Y O O Si Si Y Y O O O O O O O O Y Y Si Si O O Y Y O O O O O O O O Y Y O O Si Si Y Y O O O O O O O O Y Y Si Si O O Y Y O O O O O O O O Y Y O O Si Si Y Y O O O O O O O O Y Y Si Si O O Y Y O O O O", "substrate_atoms": 60, "positions_from_the_learned_potential_A": [[-8.96, 6.65, 8.01], [-8.58, 4.54, 6.69], [-6.47, 3.82, 7.96], [-6.79, 1.15, 7.95], [-6.25, 0.07, 10.22], [-6.33, 4.44, 10.47], [-8.43, 3.48, 11.63], [-8.43, 0.9, 11.63], [-4.22, 0.0, 14.07], [-4.22, 4.38, 14.07], [-6.32, 3.48, 15.28], [-6.32, 0.9, 15.28], [-6.32, 0.0, 17.72], [-6.32, 4.38, 17.72], [-8.43, 3.49, 18.99], [-8.43, 0.9, 19.02], [-4.2, 0.11, 21.46], [-4.24, 4.48, 21.35], [-6.48, 3.83, 23.04], [-6.22, 1.29, 22.69], [-4.74, 6.65, 8.01], [-4.37, 4.54, 6.69], [-2.25, 3.82, 7.96], [-2.57, 1.15, 7.95], [-2.03, 0.07, 10.22], [-2.11, 4.44, 10.47], [-4.22, 3.48, 11.63], [-4.22, 0.9, 11.63], [-0.0, 0.0, 14.07], [-0.0, 4.38, 14.07], [-2.11, 3.48, 15.28], [-2.11, 0.9, 15.28], [-2.11, 0.0, 17.72], [-2.11, 4.38, 17.72], [-4.21, 3.49, 18.92], [-4.23, 0.91, 18.96], [-0.03, 6.73, 21.1], [-12.51, 4.23, 21.27], [-2.03, 3.42, 22.27], [-1.96, 0.81, 22.44], [-0.53, 6.65, 8.01], [-0.15, 4.54, 6.69], [-10.69, 3.82, 7.96], [-11.0, 1.15, 7.95], [-10.47, 0.07, 10.22], [-10.55, 4.44, 10.47], [-12.65, 3.48, 11.63], [-12.65, 0.9, 11.63], [-8.43, 0.0, 14.07], [-8.43, 4.38, 14.07], [-10.54, 3.48, 15.28], [-10.54, 0.9, 15.28], [-10.54, 0.0, 17.72], [-10.54, 4.38, 17.72], [-0.01, 3.47, 18.88], [-12.65, 0.9, 18.82], [-8.45, 0.56, 21.66], [-8.48, 4.5, 21.42], [-9.14, 2.7, 23.11], [-10.79, 0.71, 22.64], [-2.92, 1.7, 43.49], [-9.25, 1.25, 43.49], [-0.32, 2.71, 43.71], [-6.64, 0.25, 43.71], [-5.03, 1.55, 43.03], [-11.36, 1.41, 43.03], [-11.76, 6.27, 42.75], [-5.44, 3.64, 42.75], [-1.63, 2.39, 42.82], [-7.95, 0.56, 42.81], [-7.46, 4.02, 41.97], [-1.14, 5.9, 41.97], [-0.99, 1.25, 41.74], [-7.32, 1.7, 41.74], [-8.39, 6.16, 41.96], [-2.06, 3.76, 41.97], [-9.7, 3.72, 41.26], [-3.38, 6.19, 41.26], [-4.46, 1.69, 40.84], [-10.79, 1.26, 40.83], [-10.46, 5.88, 40.98], [-4.13, 4.03, 40.98], [-3.82, 0.33, 40.13], [-10.14, 2.63, 40.13], [-6.35, 3.96, 40.18], [-0.02, 5.96, 40.18], [-0.36, 1.48, 39.6], [-6.68, 1.47, 39.59], [-5.12, 6.74, 39.32], [-11.45, 3.18, 39.32], [-2.56, 0.72, 39.19], [-8.89, 2.24, 39.19], [-10.22, 5.7, 38.67], [-3.89, 4.22, 38.68], [-7.67, 6.62, 38.51], [-1.34, 3.28, 38.5], [-12.44, 4.98, 38.25], [-6.11, 4.94, 38.25], [-6.48, 2.57, 37.73], [-0.15, 0.39, 37.73], [-8.97, 6.09, 37.7], [-2.65, 3.84, 37.7], [-2.34, 0.54, 36.97], [-8.66, 2.42, 36.97], [-8.37, 4.75, 36.92], [-2.06, 5.18, 36.92], [-3.11, 2.71, 36.62], [-9.44, 0.26, 36.61], [-4.49, 0.25, 36.26], [-10.81, 2.7, 36.26], [-11.89, 5.17, 35.96], [-5.55, 4.75, 35.96], [-5.27, 2.42, 35.9], [-11.6, 0.54, 35.91], [-11.29, 3.84, 35.18], [-4.96, 6.08, 35.18], [-1.13, 0.39, 35.15], [-7.46, 2.57, 35.14], [-7.82, 4.94, 34.63], [-1.5, 4.98, 34.63], [-12.59, 3.3, 34.37], [-6.27, 6.64, 34.38], [-10.03, 4.23, 34.23], [-3.71, 5.67, 34.22], [-5.04, 2.21, 33.65], [-11.36, 0.77, 33.66], [-2.48, 3.14, 33.52], [-8.8, 6.77, 33.51], [-7.25, 1.5, 33.25], [-0.92, 1.46, 33.25], [-1.29, 6.05, 32.73], [-7.61, 3.87, 32.73], [-3.78, 2.6, 32.7], [-10.11, 0.36, 32.71], [-9.8, 4.02, 31.98], [-3.47, 5.9, 31.97], [-3.17, 1.27, 31.92], [-9.51, 1.7, 31.92], [-10.57, 6.19, 31.62], [-4.25, 3.74, 31.62], [-11.95, 3.73, 31.27], [-5.62, 6.18, 31.26], [-6.7, 1.69, 30.97], [-0.36, 1.26, 30.96], [-0.08, 5.9, 30.91], [-6.41, 4.02, 30.91], [-6.1, 0.36, 30.19], [-12.42, 2.6, 30.18], [-8.59, 3.87, 30.15], [-2.27, 6.06, 30.15], [-2.63, 1.46, 29.63], [-8.96, 1.5, 29.63], [-7.4, 6.79, 29.36], [-1.09, 3.15, 29.38], [-4.83, 0.75, 29.25], [-11.19, 2.24, 29.17], [-12.5, 5.7, 28.67], [-6.18, 4.22, 28.69], [-9.95, 6.65, 28.57], [-3.63, 3.24, 28.48], [-2.08, 4.96, 28.3], [-8.39, 4.96, 28.29], [-8.77, 2.44, 27.65], [-2.37, 0.47, 27.72], [-11.25, 6.13, 27.74], [-4.95, 3.83, 27.71], [-4.59, 0.6, 27.0], [-10.93, 2.44, 26.89], [-10.6, 4.79, 26.99], [-4.33, 5.18, 26.98], [-5.43, 2.72, 26.61], [-11.7, 0.28, 26.62], [-6.62, 0.21, 26.14], [-0.41, 2.71, 25.99], [-1.49, 5.23, 26.15], [-7.7, 4.66, 26.19], [-7.58, 2.36, 25.87], [-1.3, 0.56, 25.88], [-0.84, 4.07, 25.15], [-7.15, 5.91, 25.25], [-3.4, 0.22, 25.22], [-9.62, 2.89, 25.02], [-10.13, 5.04, 24.77], [-3.77, 5.17, 24.78], [-2.15, 3.77, 24.23], [-8.47, 6.43, 24.49], [-12.22, 4.74, 24.45], [-5.97, 5.23, 24.34]], "relaxed_positions_A": [[-8.96, 6.65, 8.01], [-8.58, 4.54, 6.69], [-6.47, 3.82, 7.96], [-6.79, 1.15, 7.95], [-6.25, 0.07, 10.22], [-6.33, 4.44, 10.47], [-8.43, 3.48, 11.63], [-8.43, 0.9, 11.63], [-4.22, 0.0, 14.07], [-4.22, 4.38, 14.07], [-6.32, 3.48, 15.28], [-6.32, 0.9, 15.28], [-6.32, 0.0, 17.72], [-6.32, 4.38, 17.72], [-8.44, 3.49, 18.99], [-8.43, 0.89, 19.03], [-4.22, 0.13, 21.43], [-4.26, 4.5, 21.35], [-6.45, 3.92, 22.95], [-6.24, 1.33, 22.73], [-4.74, 6.65, 8.01], [-4.37, 4.54, 6.69], [-2.25, 3.82, 7.96], [-2.57, 1.15, 7.95], [-2.03, 0.07, 10.22], [-2.11, 4.44, 10.47], [-4.22, 3.48, 11.63], [-4.22, 0.9, 11.63], [0.0, 0.0, 14.07], [0.0, 4.38, 14.07], [-2.11, 3.48, 15.28], [-2.11, 0.9, 15.28], [-2.11, 0.0, 17.72], [-2.11, 4.38, 17.72], [-4.21, 3.49, 18.9], [-4.23, 0.92, 18.95], [-0.06, 6.73, 21.08], [-12.55, 4.22, 21.26], [-2.07, 3.4, 22.28], [-1.97, 0.79, 22.46], [-0.53, 6.65, 8.01], [-0.15, 4.54, 6.69], [-10.69, 3.82, 7.96], [-11.0, 1.15, 7.95], [-10.47, 0.07, 10.22], [-10.55, 4.44, 10.47], [-12.65, 3.48, 11.63], [-12.65, 0.9, 11.63], [-8.43, 0.0, 14.07], [-8.43, 4.38, 14.07], [-10.54, 3.48, 15.28], [-10.54, 0.9, 15.28], [-10.54, 0.0, 17.72], [-10.54, 4.38, 17.72], [-0.01, 3.46, 18.87], [-12.65, 0.9, 18.81], [-8.47, 0.63, 21.67], [-8.53, 4.5, 21.45], [-9.12, 2.65, 23.13], [-10.82, 0.7, 22.64], [-2.91, 1.7, 43.5], [-9.23, 1.25, 43.49], [-0.3, 2.7, 43.72], [-6.63, 0.25, 43.71], [-5.02, 1.54, 43.04], [-11.34, 1.4, 43.03], [-11.75, 6.27, 42.75], [-5.43, 3.64, 42.75], [-1.62, 2.39, 42.82], [-7.94, 0.56, 42.82], [-7.45, 4.01, 41.97], [-1.12, 5.89, 41.97], [-0.98, 1.25, 41.75], [-7.3, 1.69, 41.74], [-8.37, 6.15, 41.96], [-2.05, 3.75, 41.97], [-9.69, 3.72, 41.26], [-3.36, 6.19, 41.26], [-4.45, 1.68, 40.84], [-10.77, 1.26, 40.83], [-10.44, 5.88, 40.98], [-4.12, 4.03, 40.99], [-3.81, 0.32, 40.13], [-10.13, 2.62, 40.13], [-6.33, 3.95, 40.18], [-0.01, 5.95, 40.18], [-0.34, 1.47, 39.6], [-6.67, 1.47, 39.6], [-5.11, 6.73, 39.33], [-11.44, 3.18, 39.32], [-2.55, 0.71, 39.19], [-8.87, 2.23, 39.19], [-10.2, 5.7, 38.68], [-3.88, 4.22, 38.69], [-7.66, 6.62, 38.51], [-1.33, 3.28, 38.51], [-12.43, 4.98, 38.25], [-6.1, 4.93, 38.25], [-6.46, 2.56, 37.73], [-0.14, 0.39, 37.73], [-8.96, 6.08, 37.7], [-2.64, 3.84, 37.7], [-2.33, 0.54, 36.97], [-8.65, 2.41, 36.97], [-8.35, 4.74, 36.92], [-2.04, 5.17, 36.92], [-3.1, 2.71, 36.62], [-9.43, 0.25, 36.62], [-4.48, 0.24, 36.26], [-10.8, 2.7, 36.26], [-11.88, 5.17, 35.96], [-5.54, 4.74, 35.96], [-5.26, 2.42, 35.9], [-11.59, 0.54, 35.91], [-11.27, 3.83, 35.18], [-4.95, 6.08, 35.18], [-1.12, 0.38, 35.15], [-7.44, 2.57, 35.15], [-7.81, 4.94, 34.63], [-1.49, 4.98, 34.63], [-12.58, 3.3, 34.37], [-6.26, 6.64, 34.38], [-10.02, 4.23, 34.23], [-3.7, 5.66, 34.22], [-5.03, 2.2, 33.66], [-11.35, 0.77, 33.66], [-2.46, 3.14, 33.52], [-8.79, 6.76, 33.51], [-7.24, 1.49, 33.26], [-0.91, 1.45, 33.26], [-1.27, 6.04, 32.73], [-7.6, 3.87, 32.74], [-3.77, 2.6, 32.7], [-10.1, 0.36, 32.71], [-9.79, 4.02, 31.98], [-3.46, 5.89, 31.98], [-3.16, 1.26, 31.93], [-9.5, 1.69, 31.93], [-10.56, 6.19, 31.63], [-4.24, 3.73, 31.62], [-11.94, 3.72, 31.27], [-5.61, 6.18, 31.27], [-6.69, 1.69, 30.97], [-0.35, 1.26, 30.97], [-0.07, 5.9, 30.91], [-6.4, 4.02, 30.92], [-6.08, 0.35, 30.19], [-12.41, 2.6, 30.19], [-8.58, 3.87, 30.16], [-2.25, 6.05, 30.15], [-2.62, 1.46, 29.64], [-8.95, 1.5, 29.64], [-7.39, 6.78, 29.37], [-1.08, 3.15, 29.39], [-4.82, 0.74, 29.25], [-11.17, 2.24, 29.18], [-12.49, 5.7, 28.68], [-6.16, 4.21, 28.7], [-9.93, 6.65, 28.57], [-3.61, 3.23, 28.48], [-2.06, 4.96, 28.29], [-8.37, 4.95, 28.29], [-8.76, 2.44, 27.66], [-2.35, 0.46, 27.73], [-11.24, 6.12, 27.74], [-4.93, 3.82, 27.71], [-4.57, 0.59, 27.01], [-10.92, 2.44, 26.89], [-10.59, 4.78, 26.99], [-4.31, 5.17, 26.98], [-5.42, 2.7, 26.61], [-11.69, 0.28, 26.63], [-6.6, 0.17, 26.21], [-0.41, 2.72, 26.02], [-1.46, 5.24, 26.15], [-7.7, 4.63, 26.18], [-7.57, 2.32, 25.88], [-1.29, 0.57, 25.88], [-0.82, 4.07, 25.17], [-7.14, 5.9, 25.28], [-3.38, 0.22, 25.24], [-9.6, 2.86, 25.03], [-10.09, 5.02, 24.76], [-3.76, 5.17, 24.76], [-2.14, 3.75, 24.25], [-8.47, 6.47, 24.55], [-12.18, 4.71, 24.46], [-5.95, 5.24, 24.35]], "largest_force_eV_per_A": 0.06}, "notes_on_the_results": {"warnings": ["The joined cell has rearranged, moving an atom of Cu in CuI by 1.7 Å, and another search could end elsewhere.", "Alone, the slab of CuI has rearranged, moving an atom of Cu by 1.8 Å. Its bare levels are that slab's, and the work is measured against it."]}, "run_times": ["structure search with the learned potential PET-MAD and D3 (188 atoms): 735 s on 16 vCPUs (AMD EPYC).", "r²SCAN+rVV10 potentials and edges of a bulk crystal in our DFT code, 2 runs (4 to 32 atoms): 6 to 22 s each on 16 vCPUs (AMD EPYC, Intel Xeon).", "HSE06 band edges of a bulk crystal in our DFT code (4 atoms): 8 s on 16 vCPUs (AMD EPYC).", "HSE06 band edges of a bulk crystal in our DFT code (32 atoms): 7 s on 60 vCPUs (AMD EPYC).", "r²SCAN+rVV10 relaxation of a slab in our DFT code, 5 runs (60 to 188 atoms): 37 to 816 s each on 16 vCPUs (AMD EPYC, Intel Xeon).", "r²SCAN+rVV10 single point of a slab in our DFT code, 5 runs (60 to 188 atoms): 72 to 1,460 s each on 16 vCPUs (AMD EPYC, Intel Xeon)."]}